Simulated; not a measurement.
{"formula": "Mg2ZnBi2", "space_group": "Ibam", "property": "Bader charges", "method": {"name": "r²SCAN+rVV10, with Bader's analysis of the density", "program": "our DFT code", "known_error": "In our tests on over 100 crystals, our DFT code's and VASP's mean charges of an element differed by 0.01 e in the median, and by about 0.3 e at most, in perchlorates, where our DFT code's match a calculation with all the electrons."}, "notes": ["A Bader charge is not an oxidation state: in a salt it's usually smaller, and in an alloy it also counts how the atoms share the space.", "Our own script averages the atoms' charges, and gives any maximum of the density on a bond between two like atoms of a non-metal or metalloid to those atoms.", "Electrons between the atoms, as in an electride, count as an atom's unless the density has a maximum there.", "The values leave out spin–orbit coupling."], "caution": "The crystal's structure or ground state is in some doubt; see the notes after the results.", "values": {"mean_charges_e": {"Mg": 1.52, "Zn": -0.13, "Bi": -1.45}, "mean_basin_volumes_Å3": {"Mg": 8.0, "Zn": 19.0, "Bi": 45.1}}, "structure": {"cell": {"a": 6.957, "b": 12.365, "c": 5.817}, "sites": [["Mg", "8j", 0.1588, 0.3977, 0], ["Zn", "4a", 0, 0, 0.25], ["Bi", "8j", 0.2356, 0.1467, 0]], "relaxed_in": "r²SCAN+rVV10", "starting_structure": "a guess, made by putting other elements into another crystal's structure, and relaxing or resizing it with learned potentials"}, "ground_state": {"method": "r²SCAN+rVV10", "program": "our DFT code", "energy_above_hull_meV_per_atom": 57, "magnetic_order": "none"}, "notes_on_the_results": {"notes": ["The remaining notes are on the crystal's structure and ground state.", "Another structure of this formula, one built by analogy with a form of Mg₂ZnAs₂, in space group P3m1, lies 8 meV per atom below the crystal.", "Spin–orbit coupling takes the ground state's density of states at the Fermi level from 0.16 to 0.23 per eV per atom."]}, "run_times": {"this_property": ["Our DFT code, r²SCAN+rVV10 single point with Bader charges (10 atoms, 432 k-points): 17 s on 16 vCPUs (AMD EPYC)."]}}